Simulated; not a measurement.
{"formula": "Cm2O3", "space_group": "P-3m1", "property": "altermagnetism and spin splitting", "method": {"name": "r²SCAN", "program": "dft", "known_error": "Its classing of a given order agreed with a second analysis for all 137 antiferromagnets in our tests, so it is as sure as the calculated order and structure."}, "notes": ["The values leave out spin–orbit coupling.", "The remaining notes are on the crystal's structure and ground state.", "Nearly all the compounds of Cm from which the hull is built are copies of like elements' compounds, so a missing competing phase is likelier than usual.", "The gap in r²SCAN is typically 20 to 30% too narrow, by our tests.", "With spin–orbit coupling a gap in r²SCAN is usually too narrow, so it needn't be nearer the real one than the gap without.", "r²SCAN can choose the wrong magnetic order, or give one to a crystal that really has none."], "caution": "The crystal's structure or ground state is in some doubt; see the notes after the results.", "values": {"is_altermagnet": false, "largest_spin_moment_within_a_sphere_μB": 6.31}, "structure": {"cell": {"a": 3.801, "c": 5.982}, "sites": [["Cm", "2d", "1/3", "2/3", 0.2473], ["O", "1a", 0, 0, 0], ["O", "2d", "1/3", "2/3", 0.643]], "relaxed_in": "r²SCAN", "starting_structure": "a guess, made by putting other elements into another crystal's structure, with its cell estimated from like compounds, by learned potentials and a fit to DFT's volumes"}, "ground_state": {"method": "r²SCAN", "program": "dft", "energy_above_hull_meV_per_atom": 8, "magnetic_order": "antiferromagnetic"}, "notes_on_the_results": {"notes": ["In the calculated order, spins are opposed in 2/3 of the Cm–Cm pairs at 3.68 Å and in 2/3 at 3.74 Å. The real crystal's pattern can be another.", "It isn't an altermagnet, since a translation takes one spin's atoms to the other's, which makes the two spins' bands the same at every k-point. None of the orders that were searched is one.", "The remaining notes are on the crystal's structure and ground state.", "The crystal lies 8 meV per atom above another structure of this formula, one built by analogy with a form of Sm₂O₃, in space group Ia-3."]}}